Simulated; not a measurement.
{"reaction": "Pt(CH3)2(cod) + Cl2 → Pt(CH3)2(cod)Cl2", "what": "Oxidative addition in the gas: the metal inserts into the Cl–Cl bond of Cl2.", "abbreviations": {"cod": "1,5-cyclooctadiene, C8H12"}, "about": "One reaction of two uncharged molecules in the gas. The first is a precursor for atomic layer or chemical vapour deposition, a fragment of one or the product of its earlier exchanges, and the other a co-reactant, etchant, by-product or radical that it may meet. Such reactions run where doses overlap, and are only analogues of those on a surface. The reaction was listed by rule, so the same pair may react faster in another way, and its molecules may never have been made. Each is taken as a monomer, though some, such as BH3 and many of Al's, dimerise. Formulas show which atoms are joined, and no multiple bonds.", "method": {"program": "PySCF 2.15.1, in Gaussian basis sets with density fitting. Elements beyond Kr have scalar-relativistic core potentials, and lighter ones no relativity.", "search": "The learned potential OrbMol-v2 searched each molecule's shapes, conformers and spins. It sought the path from random guesses with the bonds half made, and by drawing the free molecules together, and followed each saddle down on both sides. Isomers of one complex are taken to interconvert freely.", "structures": "The lowest few forms of each molecule and the lowest path's saddles were relaxed in ωB97X-D3(BJ), in def2-TZVP with def2-SVP on C and H. So were that path's intermediates, and the reactants' complex and the deepest one where the potential binds them by over 34 kJ/mol, in one whole spin. That functional also gave the harmonic vibrations (by finite differences), the dipoles, the Mayer bond orders and the Hirshfeld charges, whose free atoms are spherical, spin-restricted Hartree–Fock ones.", "energies": "Single points on those structures in def2-TZVPD, with no counterpoise correction. ωB97M-V is the main method, and each molecule has the spin that is lowest in it. Open shells are unrestricted, and so is a singlet saddle, pair's complex or molecule with a partly filled d shell, where ωB97X-D3(BJ) finds that lower. Those states were tested for stability only in that functional, from which the others start. The d⁰ molecules of Cr, Ru and Os were tested too, unless a doubt says otherwise, but are taken as open shells only where all four functionals prefer that by 8 kJ/mol or more, since exact exchange favours it. Other singlet molecules are restricted and untested. r²SCAN has no exact exchange, and usually puts barriers too low. Spin–orbit coupling is left out, but for the levels of free O, OH and halogen atoms, which are from separate first-order PBE0 runs in our DFT code.", "thermal_terms": "Ideal gases at 1 bar, of rigid rotors with unscaled harmonic vibrations, each in one conformer. The entropy of modes under about 100 cm⁻¹ is damped by Grimme's formula. All the methods share these terms.", "rates": "Transition-state theory from the free reactants over each saddle, with Eckart's tunnelling. That is in series with their meeting, as hard spheres 5 Å across, and with the products' parting, by detailed balance with such a meeting (or for a single product, with its falling apart at kT/h). They're forward rates, in the limit of high pressure, with any complex in a steady state. An error of 10 kJ/mol changes one eightfold at 300 °C. The shared entropies' error can be tenfold too, and isn't in the spread."}, "known_errors": ["Against measurements on small molecules, ωB97M-V missed three of our five marks. Its reaction enthalpies are off by 7 kJ/mol on average (8%) in 27 cases with no transition metal, which passed, and by 20 (24%) in 14 with one, which missed. Its 16 rates of abstraction are off threefold on average, which passed. Its 12 other rates are off twentyfold, and their changes between like cases by 106%, which missed. The worst are its only two of transition metals: Ti(NMe2)4 with NH3 is ten million times too slow, for no known reason, and Fe(CO)4 with H2, which changes spin, 20,000 times too fast. Its 20 activation energies are off by 7 kJ/mol (42%), which missed. In that order CCSD(T), which lacks that Ti case, is off by 6%, 16%, elevenfold, eightfold and 21%. Four more cases have no calculated rate. Nearly all the rates are of silanes and germanes, and none is of Mo, W, Ru, Rh or Ir, nor of an exchange between centres, a silylation, an addition to an oxo or a transfer of O.", "In 47 random cases with a rate, most of them small, a separate search from other random starts gave one over ten times higher in 1 (2%), by 300,000 times, and over ten times lower in 2.", "DFT refines only the potential's lowest saddle for a stage, unless that fails. "], "molecules": {"Pt(CH3)2(cod)": {"spin": "singlet", "charges_e": ["Pt +0.36"], "dipole_D": 3.82, "symmetry_number": 2}, "Cl2": {"spin": "singlet", "reacting_bonds": ["Cl–Cl 1.98 Å, order 1.10"], "charges_e": ["Cl -0.00"], "dipole_D": 0.0, "symmetry_number": 2}, "Pt(CH3)2(cod)Cl2": {"search": "This form is from a further search, which made its ligands change places. It's 30 kJ/mol under the first search's in ωB97M-V, from which the path was sought.", "spin": "singlet", "reacting_bonds": ["Pt–Cl 2.33 Å, order 0.81"], "charges_e": ["Pt +0.50"], "dipole_D": 4.0, "symmetry_number": 2}}, "the_parted_bond_in_the_product": "Cl–Cl 4.64 Å, order 0.10", "reaction_enthalpy_at_298_K_kJ_mol": {"ωB97M-V": -193.3, "PW6B95-D3(BJ)": -192.8, "PBE0-D3(BJ)": -183.3, "r²SCAN-D4": -196.5, "range": "13.2 kJ/mol, 7% of their mean size", "signs": "agree"}, "of_which_zero_point_kJ_mol": 11.1, "reaction_entropy_at_298_K_J_mol_K": -156.3, "ωB97M-V_reaction_free_energy_at_1_bar_kJ_mol": {"100 °C": -134.7, "200 °C": -118.8, "300 °C": -102.9, "400 °C": -87.2}, "paths": [{"whole_spin": "singlet", "tries": 176, "path": "The lowest found. A lower one may exist.", "stages": [{"imaginary_mode_cm-1": "60i", "enthalpy_over_the_free_reactants_at_298_K_kJ_mol": {"ωB97M-V": 103.2, "PW6B95-D3(BJ)": 82.9, "PBE0-D3(BJ)": 87.7, "r²SCAN-D4": 52.1, "range": "51.1 kJ/mol, 63% of their mean size", "signs": "agree"}, "of_which_zero_point_kJ_mol": 2.5, "entropy_at_298_K_J_mol_K": -150.0, "parting": ["Cl–Cl 3.27 Å, order 0.04"], "forming": ["Pt–Cl 4.42 Å, order 0.08", "Pt–Cl 2.24 Å, order 1.03"], "charge_on_the_first_reactants_atoms_e": 0.74, "structure_Å": "Pt 0.00 0.00 0.00; C 1.30 0.09 -1.56; H 2.33 0.17 -1.19; H 1.08 0.93 -2.23; H 1.14 -0.88 -2.08; C -1.50 0.74 -1.15; H -1.86 -0.17 -1.67; H -2.30 1.16 -0.54; H -1.15 1.48 -1.88; C -1.56 -0.98 1.52; H -2.46 -0.97 0.89; C -1.22 0.21 2.10; H -1.84 1.08 1.86; C -0.14 0.48 3.12; H -0.62 0.51 4.12; H 0.28 1.48 2.95; C 1.05 -0.50 3.14; H 0.80 -1.45 3.62; H 1.83 0.02 3.72; C 1.64 -0.73 1.78; H 2.47 -0.04 1.55; C 1.30 -1.74 0.91; H 1.98 -1.92 0.07; C 0.23 -2.80 1.12; H 0.68 -3.67 1.62; H -0.08 -3.16 0.13; C -1.02 -2.35 1.90; H -0.83 -2.37 2.98; H -1.81 -3.09 1.72; Cl 2.77 2.20 2.66; Cl 0.56 2.16 0.25"}]}], "rates": {"°C": [100, 200, 300, 400], "log10_rate_constant_cm3_per_molecule_and_s": {"ωB97M-V": [-28.8, -25.6, -23.5, -22.0], "PW6B95-D3(BJ)": [-25.9, -23.3, -21.6, -20.4], "PBE0-D3(BJ)": [-26.6, -23.9, -22.0, -20.8], "r²SCAN-D4": [-21.6, -19.9, -18.8, -18.0], "range": [7.2, 5.7, 4.7, 4.0]}, "ωB97M-V_log10_chance_per_collision": [-19.2, -16.1, -14.0, -12.6], "ωB97M-V_limited_at_300_°C_by": "a saddle", "ωB97M-V_tunnelling_factor_at_the_highest_saddle": [1.0, 1.0, 1.0, 1.0]}, "doubts": ["A single product has to lose its energy in collisions, so at a reactor's low pressure the rate can be far lower, or the product may fall apart in another way.", "Some of these results are doubtful; see the notes after them."], "notes_on_the_results": {"doubts": ["The product's values are for its lowest isomer, whose new ligands are 170° apart. The path may end in a higher isomer that has them side by side, and no way between the two was sought."]}, "run_times": ["search over shapes, conformers and spins, with the learned potential OrbMol-v2, 2 runs (29 to 31 atoms): 180 to 189 s each on 16 vCPUs (AMD EPYC).", "ωB97X-D3(BJ) relaxations and vibrations, and single points in four functionals, in PySCF (29 atoms): 2,460 s on 8 vCPUs (AMD EPYC).", "search over shapes, conformers and spins, with the learned potential OrbMol-v2 (2 atoms): 12 s on 4 vCPUs (AMD EPYC).", "ωB97X-D3(BJ) relaxations and vibrations, and single points in four functionals, in PySCF (2 atoms): 15 s on 4 vCPUs (Intel Xeon).", "ωB97X-D3(BJ) relaxations and vibrations, and single points in four functionals, in PySCF, 3 runs (31 atoms): 4,065 to 5,434 s each on 16 vCPUs (AMD EPYC).", "search for a reaction's path, with the learned potential OrbMol-v2, 2 runs (31 atoms): 2,120 to 2,246 s each on 16 vCPUs (AMD EPYC).", "ωB97X-D3(BJ) saddle search and vibrations, and single points in four functionals, in PySCF (31 atoms): 4,337 s on 16 vCPUs (AMD EPYC).", "search for forms with the ligands in other places, with the learned potential OrbMol-v2 (31 atoms): 93 s on 4 vCPUs (Intel Xeon)."]}